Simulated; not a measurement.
{"material": "R-3c RhF₃(01-12) on P6₃mc ZnO(10-10)", "family": "junctions of semiconductors and insulators", "design": {"substrate": "ZnO", "film": "RhF3", "fit": 1}, "method": "One abrupt interface between two stoichiometric slabs in vacuum, at 0 K, with the film strained to the substrate. Indices are on the axes of each space group's standard setting. Each crystal was relaxed beforehand in r²SCAN+rVV10 in VASP. The learned potential PET-MAD ranked its faces and endings, and with D3 chose the arrangement, and but for magnetic metals and some other magnets set the film's thinning and inner displacements and each slab's far face, which DFT holds as they are. r²SCAN+rVV10 in our DFT code (PAW, 480 eV, dipole correction) relaxed up to 6 Å on each side of the interface, and the same atoms of each slab alone, for up to three pairs of endings. The values are those of the pair with the highest work of separation less the cost of its two cuts, which is the potential's less what the bare slabs gain in DFT. Band edges are those of the unstrained bulk crystals in HSE06, plus any spin–orbit shift from r²SCAN in VASP, lined up by the atoms' potentials in each slab's middle, and followed to the interface along any field there.", "check_against_measurements": {"summary": "The valence offsets were compared with published measurements on 103 pairs, whatever face was measured, and the conduction offsets on 40, many of them derived from measured gaps. They were 0.91 and 0.93 eV off (root mean square). Half of the valence offsets were within 0.38 eV, but 19 missed by over 1 eV, and the worst by 3.9 eV. Sorted afterwards, those with a face that is said to be made neutral by a partly filled plane, or with a warning of a field, did no better than predicting no change, and those with a gap of over 6 eV were about 1.2 eV off. The work and the dipole are unchecked. About a fifth of the library was added after this comparison: most of its magnets, ordered alloys and semimetals, every crystal of over 24 atoms, and those with Pr, Nd or a noble gas.", "properties": {"valence offset": {"bar": "missed, with a mean error in a change of 0.92 eV, against a bar of 0.35 and 1.76 for predicting no change", "least_change_taken_as_resolved": "0.95 eV"}, "conduction offset": {"bar": "missed, with a mean error in a change of 0.70 eV, against a bar of 0.35 and 1.42 for predicting no change", "least_change_taken_as_resolved": "0.95 eV"}}}, "known_limit": "Our DFT code often warns that a k-mesh, which is shifted off Γ, lacks the crystal's symmetry. For 107 bulk crystals with that warning, the HSE06 gaps were within 0.1 eV of VASP's. Its effect on the slabs is untested.", "warnings": ["Nothing tests how far the two crystals would react in time, or whether this interface could be grown. Other faces, endings or oxygen contents can give very different values."], "caution": "Some of these results are doubtful; see the notes after them.", "substrate": {"formula": "ZnO", "space_group": "P6_3mc", "lattice_lengths_A": [3.232, 3.232, 5.202], "face": "(10-10)", "cells_in_the_ending": 1, "outer_planes_before_relaxing": "ZnO, ZnO at 0.9 Å, ZnO at 2.8 Å", "on_the_relaxed_bare_face": "each element's outermost atom lies at a depth of 0.0 Å for O and 0.3 Å for Zn", "hse06_gap_eV": 2.52, "r2scan_rvv10_gap_without_spin_orbit_coupling_eV": 1.19, "spin_orbit_coupling_included": true, "bare_ionisation_energy_eV": 7.07, "bare_electron_affinity_eV": 4.55}, "film": {"formula": "RhF3", "space_group": "R-3c", "lattice_lengths_A": [4.837, 4.837, 13.542], "face": "(01-12)", "cells_in_the_ending": 1, "outer_planes_before_relaxing": "F, F₂ at 1.2 Å, Rh₂ at 1.8 Å, F₂ at 2.4 Å (the cut goes through a plane of F₂, and leaves it partly filled, with F)", "on_the_relaxed_bare_face": "each element's outermost atom lies at a depth of 0.0 Å for F and 1.7 Å for Rh", "note": "The lattice lengths are the unstrained crystal's, and the bare levels the strained film's.", "hse06_gap_eV": 3.2, "r2scan_rvv10_gap_without_spin_orbit_coupling_eV": 1.43, "spin_orbit_coupling_included": true, "bare_ionisation_energy_eV": 9.59, "bare_electron_affinity_eV": 6.39}, "fit": "2 cells of RhF₃(01-12) on 3 of ZnO(10-10), with [01-1-1] along [0001], in 50.4 Å² and 208 atoms; the film is strained by +0.2% and −2.0% in the plane and +0.9% along its normal", "values": {"valence_offset_eV": -0.41, "conduction_offset_eV": 0.27, "work_of_separation_J_per_m2": 1.38, "shortest_distance_across_A": 1.92, "interface_dipole_eV": 2.11, "alignment": "straddling (type I), with the lower conduction edge in ZnO and the higher valence edge in ZnO"}, "standard_errors": {}, "definitions": {"valence_offset_eV": "The film's valence edge less the substrate's.", "conduction_offset_eV": "The film's conduction edge less the substrate's.", "work_of_separation_J_per_m2": "The energy to part the interface into two relaxed slabs, with the film still strained.", "shortest_distance_across_A": "The shortest distance between an atom of the substrate and one of the film.", "interface_dipole_eV": "How far joining raises the film's levels against the substrate's, from where a common vacuum level puts them."}, "search": ["the learned potential PET-MAD, with D3's dispersion, relaxed 32 placings, and has a work of separation of 1.32 J/m² for this one", "ZnO ends, before relaxing and in one cell of its face, in ZnO, ZnO at 0.9 Å, ZnO at 2.8 Å", "RhF₃ ends, before relaxing and in one cell of its face, in F, F₂ at 1.2 Å, Rh₂ at 1.8 Å, F₂ at 2.4 Å (the cut goes through a plane of F₂, and leaves it partly filled, with F)"], "other_endings": [], "bonding": "shortest distance across 1.92 Å (F–Zn, the film's atom first); contacts within 1.17 times their covalent radii and 0.7 Å of both atoms' shortest: F–Zn 4.0 per nm² at 1.92–2.04 Å, Rh–O 4.0 per nm² at 2.12–2.24 Å", "structure": {"cell_A": [[0.0, 5.202, 0.0], [-9.696, 0.0, 0.0], [0.0, 0.0, 60.48]], "symbols": "Zn O Zn O Zn O Zn O Zn O Zn O Zn O Zn O Zn O Zn O Zn O Zn O Zn O Zn O Zn O Zn O Zn O Zn O Zn O Zn O Zn O Zn O Zn O Zn O Zn O Zn O Zn O Zn O Zn O Zn O Zn O Zn O Zn O Zn O Zn O Zn O Zn O Zn O Zn O Zn O Zn O Zn O Zn O Zn O Zn O Zn O Zn O Zn O F F F Rh Rh F F F F F F Rh Rh F F F F F F Rh Rh F F F F F F Rh Rh F F F F F F Rh Rh F F F F F F Rh Rh F F F F F F Rh Rh F F F F F F Rh Rh F F F F F F Rh Rh F F F F F F Rh Rh F F F F F F Rh Rh F F F F F F Rh Rh F F F F F F Rh Rh F F F F F F Rh Rh F F F", "substrate_atoms": 96, "positions_from_the_learned_potential_A": [[-4.86, 5.03, 7.38], [-4.85, 3.22, 7.05], [-3.23, 2.61, 7.86], [-3.24, 0.64, 7.98], [-3.23, 5.19, 9.88], [-3.23, 3.23, 9.81], [-4.85, 2.62, 10.73], [-4.85, 0.64, 10.76], [-4.85, 0.0, 12.62], [-4.85, 3.23, 12.62], [-3.23, 2.6, 13.55], [-3.23, 0.63, 13.55], [-3.23, 0.0, 15.41], [-3.23, 3.23, 15.41], [-4.85, 2.6, 16.35], [-4.85, 0.63, 16.35], [-4.85, 0.0, 18.21], [-4.85, 3.23, 18.21], [-3.23, 2.6, 19.15], [-3.23, 0.63, 19.15], [-3.23, 0.0, 21.01], [-3.23, 3.23, 21.01], [-4.85, 2.6, 21.95], [-4.85, 0.63, 21.95], [-4.77, 0.04, 23.87], [-4.79, 3.26, 23.79], [-6.43, 2.63, 24.63], [-6.39, 0.67, 24.74], [-3.27, 0.06, 27.07], [-3.18, 3.32, 26.63], [-4.89, 2.54, 27.27], [-5.03, 0.77, 27.97], [-1.62, 5.03, 7.38], [-1.62, 3.22, 7.05], [-0.0, 2.61, 7.86], [-0.01, 0.64, 7.98], [-0.0, 5.19, 9.88], [-0.0, 3.23, 9.81], [-1.62, 2.62, 10.73], [-1.62, 0.64, 10.76], [-1.62, 0.0, 12.62], [-1.62, 3.23, 12.62], [-0.0, 2.6, 13.55], [-0.0, 0.63, 13.55], [-0.0, 0.0, 15.41], [-0.0, 3.23, 15.41], [-1.62, 2.6, 16.35], [-1.62, 0.63, 16.35], [-1.62, 0.0, 18.21], [-1.62, 3.23, 18.21], [-0.0, 2.6, 19.15], [-0.0, 0.63, 19.15], [-0.0, 0.0, 21.01], [-0.0, 3.23, 21.01], [-1.62, 2.6, 21.95], [-1.62, 0.63, 21.95], [-1.72, 0.04, 23.86], [-1.71, 3.28, 23.74], [-3.22, 2.62, 24.78], [-3.24, 0.65, 25.04], [-0.03, 0.06, 26.56], [-0.15, 3.35, 26.25], [-1.52, 2.63, 27.37], [-1.4, 0.77, 27.85], [-8.09, 5.03, 7.38], [-8.08, 3.22, 7.05], [-6.47, 2.61, 7.86], [-6.47, 0.64, 7.98], [-6.47, 5.19, 9.88], [-6.47, 3.23, 9.81], [-8.08, 2.62, 10.73], [-8.08, 0.64, 10.76], [-8.08, 0.0, 12.62], [-8.08, 3.23, 12.62], [-6.46, 2.6, 13.55], [-6.46, 0.63, 13.55], [-6.46, 0.0, 15.41], [-6.46, 3.23, 15.41], [-8.08, 2.6, 16.35], [-8.08, 0.63, 16.35], [-8.08, 0.0, 18.21], [-8.08, 3.23, 18.21], [-6.46, 2.6, 19.15], [-6.46, 0.63, 19.15], [-6.46, 0.0, 21.01], [-6.46, 3.23, 21.01], [-8.08, 2.6, 21.95], [-8.08, 0.63, 21.95], [-8.05, 0.06, 23.86], [-8.06, 3.28, 23.77], [-0.04, 2.61, 24.49], [-0.06, 0.67, 24.64], [-6.44, 0.08, 26.71], [-6.42, 3.35, 26.47], [-8.14, 2.66, 27.03], [-8.12, 0.8, 27.12], [-2.54, 0.33, 53.43], [-0.06, 4.87, 52.4], [-8.97, 2.27, 52.42], [-8.16, 0.59, 51.74], [-0.88, 3.2, 51.74], [-1.69, 1.5, 51.1], [-2.54, 4.1, 51.11], [-0.14, 3.42, 49.93], [-9.05, 0.82, 49.92], [-2.61, 2.73, 48.76], [-1.77, 0.13, 48.76], [-0.97, 3.64, 48.14], [-8.25, 1.04, 48.14], [-9.04, 4.55, 47.51], [-0.17, 1.96, 47.51], [-2.6, 1.26, 46.34], [-1.77, 3.87, 46.34], [-0.18, 0.57, 45.17], [-9.04, 3.17, 45.18], [-8.24, 1.48, 44.54], [-0.97, 4.08, 44.54], [-1.77, 2.39, 43.91], [-2.6, 5.0, 43.91], [-0.17, 4.3, 42.75], [-9.04, 1.71, 42.75], [-2.6, 3.61, 41.58], [-1.77, 1.01, 41.58], [-0.97, 4.53, 40.95], [-8.24, 1.92, 40.95], [-9.04, 0.23, 40.32], [-0.17, 2.84, 40.32], [-2.6, 2.14, 39.15], [-1.77, 4.75, 39.15], [-0.18, 1.45, 37.98], [-9.04, 4.06, 37.99], [-8.24, 2.37, 37.35], [-0.97, 4.97, 37.35], [-1.77, 3.28, 36.72], [-2.6, 0.68, 36.72], [-0.17, 5.19, 35.55], [-9.04, 2.59, 35.56], [-2.6, 4.5, 34.39], [-1.77, 1.9, 34.39], [-0.97, 0.21, 33.74], [-8.24, 2.81, 33.76], [-9.04, 1.13, 33.11], [-0.16, 3.73, 33.11], [-2.54, 2.97, 32.03], [-1.74, 0.39, 31.92], [-0.35, 2.31, 30.66], [-9.22, 4.99, 30.61], [-8.37, 3.27, 30.23], [-1.21, 0.63, 29.96], [-1.99, 4.08, 29.46], [-2.92, 1.55, 29.61], [-9.22, 3.47, 28.53], [-7.39, 0.33, 53.43], [-4.91, 4.87, 52.4], [-4.12, 2.27, 52.42], [-3.31, 0.59, 51.74], [-5.73, 3.2, 51.74], [-6.54, 1.5, 51.1], [-7.38, 4.1, 51.11], [-4.99, 3.42, 49.93], [-4.2, 0.82, 49.92], [-7.46, 2.73, 48.76], [-6.62, 0.13, 48.76], [-5.82, 3.64, 48.14], [-3.4, 1.04, 48.14], [-4.19, 4.55, 47.51], [-5.02, 1.96, 47.51], [-7.44, 1.26, 46.34], [-6.62, 3.87, 46.34], [-5.03, 0.57, 45.17], [-4.19, 3.17, 45.18], [-3.4, 1.48, 44.54], [-5.82, 4.08, 44.54], [-6.62, 2.39, 43.91], [-7.45, 5.0, 43.91], [-5.02, 4.3, 42.75], [-4.2, 1.71, 42.75], [-7.45, 3.61, 41.58], [-6.61, 1.01, 41.58], [-5.82, 4.53, 40.95], [-3.39, 1.92, 40.95], [-4.19, 0.23, 40.32], [-5.02, 2.84, 40.32], [-7.44, 2.14, 39.15], [-6.62, 4.75, 39.15], [-5.03, 1.45, 37.98], [-4.19, 4.06, 37.99], [-3.4, 2.37, 37.35], [-5.82, 4.97, 37.35], [-6.62, 3.28, 36.72], [-7.45, 0.68, 36.72], [-5.02, 5.19, 35.55], [-4.2, 2.59, 35.56], [-7.45, 4.5, 34.39], [-6.61, 1.9, 34.39], [-5.82, 0.21, 33.74], [-3.39, 2.8, 33.79], [-4.17, 1.11, 33.16], [-5.03, 3.71, 33.16], [-7.46, 3.07, 31.98], [-6.64, 0.44, 31.91], [-5.15, 2.33, 30.92], [-4.27, 4.98, 30.91], [-3.55, 3.26, 30.37], [-5.84, 0.66, 30.07], [-6.79, 4.23, 29.46], [-7.46, 1.64, 29.51], [-4.5, 3.67, 28.77]], "relaxed_positions_A": [[-4.86, 5.03, 7.38], [-4.85, 3.22, 7.05], [-3.23, 2.61, 7.86], [-3.24, 0.64, 7.98], [-3.23, 5.19, 9.88], [-3.23, 3.23, 9.81], [-4.85, 2.62, 10.73], [-4.85, 0.64, 10.76], [-4.85, 0.0, 12.62], [-4.85, 3.23, 12.62], [-3.23, 2.6, 13.55], [-3.23, 0.63, 13.55], [-3.23, 0.0, 15.41], [-3.23, 3.23, 15.41], [-4.85, 2.6, 16.35], [-4.85, 0.63, 16.35], [-4.85, 0.0, 18.21], [-4.85, 3.23, 18.21], [-3.23, 2.6, 19.15], [-3.23, 0.63, 19.15], [-3.23, 0.0, 21.01], [-3.23, 3.23, 21.01], [-4.85, 2.6, 21.95], [-4.85, 0.63, 21.95], [-4.77, 0.04, 23.86], [-4.79, 3.27, 23.8], [-6.43, 2.63, 24.63], [-6.39, 0.67, 24.75], [-3.26, 0.05, 27.06], [-3.17, 3.31, 26.64], [-4.89, 2.53, 27.27], [-5.03, 0.76, 27.98], [-1.62, 5.03, 7.38], [-1.62, 3.22, 7.05], [-0.0, 2.61, 7.86], [-0.01, 0.64, 7.98], [-0.0, 5.19, 9.88], [-0.0, 3.23, 9.81], [-1.62, 2.62, 10.73], [-1.62, 0.64, 10.76], [-1.62, 0.0, 12.62], [-1.62, 3.23, 12.62], [0.0, 2.6, 13.55], [0.0, 0.63, 13.55], [0.0, 0.0, 15.41], [0.0, 3.23, 15.41], [-1.62, 2.6, 16.35], [-1.62, 0.63, 16.35], [-1.62, 0.0, 18.21], [-1.62, 3.23, 18.21], [0.0, 2.6, 19.15], [0.0, 0.63, 19.15], [0.0, 0.0, 21.01], [0.0, 3.23, 21.01], [-1.62, 2.6, 21.95], [-1.62, 0.63, 21.95], [-1.72, 0.04, 23.85], [-1.72, 3.28, 23.75], [-3.22, 2.62, 24.78], [-3.24, 0.65, 25.05], [-0.03, 0.06, 26.55], [-0.13, 3.34, 26.25], [-1.51, 2.63, 27.37], [-1.4, 0.77, 27.84], [-8.09, 5.03, 7.38], [-8.08, 3.22, 7.05], [-6.47, 2.61, 7.86], [-6.47, 0.64, 7.98], [-6.47, 5.19, 9.88], [-6.47, 3.23, 9.81], [-8.08, 2.62, 10.73], [-8.08, 0.64, 10.76], [-8.08, 0.0, 12.62], [-8.08, 3.23, 12.62], [-6.46, 2.6, 13.55], [-6.46, 0.63, 13.55], [-6.46, 0.0, 15.41], [-6.46, 3.23, 15.41], [-8.08, 2.6, 16.35], [-8.08, 0.63, 16.35], [-8.08, 0.0, 18.21], [-8.08, 3.23, 18.21], [-6.46, 2.6, 19.15], [-6.46, 0.63, 19.15], [-6.46, 0.0, 21.01], [-6.46, 3.23, 21.01], [-8.08, 2.6, 21.95], [-8.08, 0.63, 21.95], [-8.05, 0.06, 23.85], [-8.05, 3.29, 23.77], [-0.04, 2.61, 24.47], [-0.06, 0.67, 24.64], [-6.45, 0.08, 26.71], [-6.43, 3.34, 26.48], [-8.15, 2.63, 27.02], [-8.12, 0.78, 27.16], [-2.53, 0.33, 53.41], [-0.06, 4.87, 52.38], [-8.96, 2.27, 52.4], [-8.15, 0.59, 51.72], [-0.88, 3.2, 51.72], [-1.69, 1.51, 51.09], [-2.53, 4.1, 51.09], [-0.14, 3.42, 49.91], [-9.04, 0.83, 49.9], [-2.61, 2.73, 48.74], [-1.76, 0.13, 48.74], [-0.97, 3.64, 48.13], [-8.25, 1.04, 48.12], [-9.04, 4.55, 47.49], [-0.17, 1.96, 47.49], [-2.59, 1.26, 46.32], [-1.77, 3.87, 46.32], [-0.17, 0.57, 45.15], [-9.03, 3.18, 45.16], [-8.24, 1.49, 44.53], [-0.97, 4.08, 44.52], [-1.76, 2.39, 43.9], [-2.59, 5.0, 43.89], [-0.17, 4.3, 42.73], [-9.04, 1.71, 42.73], [-2.6, 3.62, 41.56], [-1.76, 1.02, 41.56], [-0.97, 4.53, 40.93], [-8.24, 1.92, 40.93], [-9.04, 0.23, 40.3], [-0.17, 2.84, 40.3], [-2.59, 2.14, 39.13], [-1.77, 4.75, 39.13], [-0.17, 1.46, 37.96], [-9.03, 4.06, 37.97], [-8.24, 2.37, 37.34], [-0.97, 4.97, 37.33], [-1.76, 3.28, 36.7], [-2.59, 0.68, 36.7], [-0.17, 5.19, 35.54], [-9.04, 2.59, 35.54], [-2.6, 4.5, 34.37], [-1.76, 1.9, 34.37], [-0.96, 0.21, 33.72], [-8.24, 2.81, 33.75], [-9.02, 1.12, 33.1], [-0.16, 3.72, 33.09], [-2.53, 2.98, 32.02], [-1.74, 0.39, 31.91], [-0.36, 2.3, 30.67], [-9.22, 4.99, 30.62], [-8.37, 3.27, 30.23], [-1.21, 0.63, 29.96], [-2.0, 4.09, 29.46], [-2.93, 1.54, 29.62], [-9.23, 3.46, 28.54], [-7.38, 0.33, 53.41], [-4.91, 4.87, 52.38], [-4.11, 2.27, 52.4], [-3.31, 0.59, 51.72], [-5.73, 3.2, 51.72], [-6.54, 1.51, 51.09], [-7.38, 4.1, 51.09], [-4.99, 3.42, 49.91], [-4.19, 0.83, 49.9], [-7.46, 2.73, 48.74], [-6.61, 0.13, 48.74], [-5.82, 3.64, 48.13], [-3.4, 1.04, 48.12], [-4.19, 4.55, 47.49], [-5.02, 1.96, 47.49], [-7.44, 1.26, 46.32], [-6.62, 3.87, 46.32], [-5.02, 0.57, 45.15], [-4.19, 3.18, 45.16], [-3.39, 1.49, 44.53], [-5.81, 4.08, 44.52], [-6.61, 2.39, 43.9], [-7.44, 5.0, 43.89], [-5.02, 4.3, 42.73], [-4.19, 1.71, 42.73], [-7.45, 3.62, 41.56], [-6.61, 1.02, 41.56], [-5.82, 4.53, 40.93], [-3.39, 1.92, 40.93], [-4.19, 0.23, 40.3], [-5.02, 2.84, 40.3], [-7.44, 2.14, 39.13], [-6.62, 4.75, 39.13], [-5.02, 1.46, 37.96], [-4.19, 4.06, 37.97], [-3.39, 2.37, 37.34], [-5.81, 4.97, 37.33], [-6.61, 3.28, 36.7], [-7.44, 0.68, 36.7], [-5.02, 5.19, 35.54], [-4.19, 2.59, 35.54], [-7.45, 4.5, 34.37], [-6.61, 1.9, 34.37], [-5.82, 0.21, 33.73], [-3.38, 2.8, 33.77], [-4.16, 1.1, 33.15], [-5.02, 3.71, 33.14], [-7.44, 3.07, 31.97], [-6.64, 0.44, 31.9], [-5.15, 2.31, 30.93], [-4.27, 4.97, 30.92], [-3.55, 3.25, 30.37], [-5.83, 0.66, 30.07], [-6.8, 4.23, 29.47], [-7.46, 1.65, 29.52], [-4.54, 3.66, 28.79]], "largest_force_eV_per_A": 0.057}, "notes_on_the_results": {"warnings": ["Alone, the slab of RhF₃ has states deep in its gap, as a face that isn't fully reconstructed does. Its bare levels, the dipole and the work may therefore be far from a real surface's, and so may the line-up where the crystals hardly bond."]}, "run_times": ["structure search with the learned potential PET-MAD and D3 (208 atoms): 608 s on 16 vCPUs (AMD EPYC).", "r²SCAN+rVV10 potentials and edges of a bulk crystal in our DFT code, 2 runs (4 to 8 atoms): 4 s each on 16 vCPUs (AMD EPYC).", "HSE06 band edges of a bulk crystal in our DFT code, 2 runs (4 to 8 atoms): 6 to 13 s each on 16 vCPUs (AMD EPYC, Intel Xeon).", "r²SCAN+rVV10 relaxation of a slab in our DFT code, 3 runs (96 to 208 atoms): 42 to 519 s each on 16 vCPUs (AMD EPYC).", "r²SCAN+rVV10 single point of a slab in our DFT code, 3 runs (96 to 208 atoms): 44 to 221 s each on 16 vCPUs (AMD EPYC)."]}